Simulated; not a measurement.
{"series": "Diffusion of Ag along grain boundaries of Cu (fcc)", "what_changes": "the boundary", "about": "These values are gathered from the members' own records, and the series may have further members that aren't given here. A pair of members is compared in the methods that have both. The methods disagree on it if two put it in opposite orders, each by more than any stated margin, and it's otherwise too close to tell if one is within that margin. Signs are counted likewise. A percentage is null where the mean size is within the margin. Agreement between methods doesn't show that they're right.", "quantities": [{"quantity": "activation energy in the easiest direction, in eV", "methods_and_checks": ["r²SCAN forms and saddles in the DFT code, from a learned potential's search, with the other methods as single points on those structures, scaled to their own lattices. They're at 0 K, with one defect in a small periodic cell. Each activation energy counts from the lowest state in its own cell, so a boundary that binds the mover can have a higher one than the crystal and still carry more. H, B, C, N and O were made to travel only as interstitials. This sort missed its lab check, of activation energies in metals. Differences between guests in one metal were off by 0.41 eV, or 148% of their measured size. Differences between metals' self-diffusion were off by 0.50 eV, or 54% of their measured size. Most guests' measurements are of the triple product, which includes segregation, and were compared with the route's top over the guest in the perfect crystal. The median of three of our higher-energy boundaries stood for a polycrystal. Each was taken in its easiest direction, though a real polycrystal needs the harder ones too."], "members": [{"member": "Σ3 (111)[1-10] symmetric tilt boundary", "r²SCAN": 1.78, "PBEsol": 1.9, "RPBE": 1.53}, {"member": "Σ11 (113)[1-10] symmetric tilt boundary", "r²SCAN": 1.35, "PBEsol": 1.43, "RPBE": 1.14}, {"member": "Σ7 (111) twist boundary", "note": "For Ag in place of Cu, with one Cu vacancy, at the boundary: at its highest point in either direction the two sides have sheared by 0.5 Å, which one defect couldn't do to a wide boundary, so that barrier may depend on the cell's width.", "r²SCAN": 1.52, "PBEsol": 1.59, "RPBE": 1.29}, {"member": "Σ3 (112)[1-10] symmetric tilt boundary", "r²SCAN": 1.25, "PBEsol": 1.42, "RPBE": 1.07}, {"member": "Σ9 (114)[1-10] symmetric tilt boundary", "note": "For Ag as an interstitial, or on a site beside an interstitial Cu atom, at the boundary: the host can rebuild around it into a structure that is 0.19 eV lower in r²SCAN, at the relaxations' settings. That was set aside, so its forms here are only metastable, and a route through rebuilt ones might have a lower top.", "r²SCAN": 1.52, "PBEsol": 1.68, "RPBE": 1.31}, {"member": "Σ9 (111)/(-1-15)[1-10] asymmetric tilt boundary", "note": "For Ag in place of Cu, with one Cu vacancy, at the boundary: the host can rebuild around it into a structure that is 0.97 eV lower in r²SCAN, at the relaxations' settings. That was set aside, so its forms here are only metastable, and a route through rebuilt ones might have a lower top. ", "r²SCAN": 1.33, "PBEsol": 1.5, "RPBE": 1.15}, {"member": "Σ27 (115)[1-10] symmetric tilt boundary", "note": "For Ag as an interstitial, or on a site beside an interstitial Cu atom, at the boundary: in this narrow cell it can travel through its periodic image, by a closed row of displaced atoms or by leaving a part of itself behind, which is no lone defect's route. Such forms, and the hops whose proposed paths do so, were set aside. ", "r²SCAN": 1.51, "PBEsol": 1.67, "RPBE": 1.3}, {"member": "Σ11 (332)[1-10] symmetric tilt boundary", "r²SCAN": 1.19, "PBEsol": 1.27, "RPBE": 1.02}, {"member": "Σ5 (001) twist boundary", "note": "For Ag in place of Cu, with one Cu vacancy, at the boundary: at its highest point along [310] the two sides have sheared by 0.4 Å, which one defect couldn't do to a wide boundary, so that barrier may depend on the cell's width.", "r²SCAN": 0.94, "PBEsol": 1.01, "RPBE": 0.79}, {"member": "Σ13 (320)[001] symmetric tilt boundary", "note": "For Ag as an interstitial, or on a site beside an interstitial Cu atom, at the boundary: in this narrow cell it can travel through its periodic image, by a closed row of displaced atoms or by leaving a part of itself behind, which is no lone defect's route. Such forms, and the hops whose proposed paths do so, were set aside. ", "r²SCAN": 1.34, "PBEsol": 1.36, "RPBE": 1.13}, {"member": "Σ9 (221)[1-10] symmetric tilt boundary", "note": "For Ag in place of Cu, with one Cu vacancy, at the boundary: its highest hop along [1-10] moves 4 atoms at once, by 7.0 Å in all, in a cell only 9.1 Å wide, so its barrier may depend on that width.", "r²SCAN": 0.82, "PBEsol": 0.9, "RPBE": 0.69}, {"member": "Σ19 (331)[1-10] symmetric tilt boundary", "r²SCAN": 1.06, "PBEsol": 1.17, "RPBE": 0.89}, {"member": "Σ13 (431)[-111] symmetric tilt boundary", "r²SCAN": 1.53, "PBEsol": 1.67, "RPBE": 1.31}, {"member": "Σ13 (510)[001] symmetric tilt boundary", "note": "For Ag as an interstitial, or on a site beside an interstitial Cu atom, at the boundary: its highest hop along [001] moves 4 atoms at once, by 8.5 Å in all, in a cell only 9.1 Å wide, so its barrier may depend on that width.", "r²SCAN": 1.28, "PBEsol": 1.36, "RPBE": 1.12}, {"member": "Σ7 (321)[-111] symmetric tilt boundary", "r²SCAN": 1.31, "PBEsol": 1.37, "RPBE": 1.11}, {"member": "Σ5 (310)[001] symmetric tilt boundary", "note": "For Ag as an interstitial, or on a site beside an interstitial Cu atom, at the boundary: its highest hop along [001] moves 3 atoms at once, by 7.5 Å in all, in a cell only 9.1 Å wide, so its barrier may depend on that width.", "r²SCAN": 1.56, "PBEsol": 1.55, "RPBE": 1.34}, {"member": "Σ17 (410)[001] symmetric tilt boundary", "note": "For Ag as an interstitial, or on a site beside an interstitial Cu atom, at the boundary: its highest hop along [001] moves 4 atoms at once, by 8.5 Å in all, in a cell only 9.1 Å wide, so its barrier may depend on that width.", "r²SCAN": 1.39, "PBEsol": 1.45, "RPBE": 1.22}, {"member": "Σ5 (210)[001] symmetric tilt boundary", "r²SCAN": 1.22, "PBEsol": 1.26, "RPBE": 1.02}], "agreement": {"margin": 0.05, "all methods": {"on_each_member's_sign": {"agree": 18, "disagree": 0}, "on_each_pair's_order": {"agree": 121, "disagree": 1, "too_close_to_tell": 31}}, "PBEsol against r²SCAN": {"on_each_member's_sign": {"agree": 18, "disagree": 0}, "on_each_pair's_order": {"agree": 123, "disagree": 1, "too_close_to_tell": 29}, "mean_difference": 0.0922, "mean_absolute_difference_as_percent_of_the_mean_size": 7.0, "mean_absolute_difference_in_changes_between_members_as_percent_of_their_mean_size": 22.8}, "RPBE against r²SCAN": {"on_each_member's_sign": {"agree": 18, "disagree": 0}, "on_each_pair's_order": {"agree": 126, "disagree": 0, "too_close_to_tell": 27}, "mean_difference": -0.193, "mean_absolute_difference_as_percent_of_the_mean_size": 14.5, "mean_absolute_difference_in_changes_between_members_as_percent_of_their_mean_size": 13.4}}}, {"quantity": "segregation energy of the lowest state, in eV (negative where it's bound)", "methods_and_checks": ["r²SCAN forms and saddles in the DFT code, from a learned potential's search, with the other methods as single points on those structures, scaled to their own lattices. They're at 0 K, with one defect in a small periodic cell. Each activation energy counts from the lowest state in its own cell, so a boundary that binds the mover can have a higher one than the crystal and still carry more. H, B, C, N and O were made to travel only as interstitials. This sort missed its lab check, of activation energies in metals. Differences between guests in one metal were off by 0.41 eV, or 148% of their measured size. Differences between metals' self-diffusion were off by 0.50 eV, or 54% of their measured size. Most guests' measurements are of the triple product, which includes segregation, and were compared with the route's top over the guest in the perfect crystal. The median of three of our higher-energy boundaries stood for a polycrystal. Each was taken in its easiest direction, though a real polycrystal needs the harder ones too."], "members": [{"member": "Σ3 (111)[1-10] symmetric tilt boundary", "r²SCAN": 0.0, "PBEsol": 0.0, "RPBE": 0.0}, {"member": "Σ11 (113)[1-10] symmetric tilt boundary", "r²SCAN": -0.25, "PBEsol": -0.24, "RPBE": -0.21}, {"member": "Σ7 (111) twist boundary", "note": "For Ag in place of Cu, with one Cu vacancy, at the boundary: at its highest point in either direction the two sides have sheared by 0.5 Å, which one defect couldn't do to a wide boundary, so that barrier may depend on the cell's width.", "r²SCAN": -0.18, "PBEsol": -0.16, "RPBE": -0.14}, {"member": "Σ3 (112)[1-10] symmetric tilt boundary", "r²SCAN": -0.27, "PBEsol": -0.24, "RPBE": -0.22}, {"member": "Σ9 (114)[1-10] symmetric tilt boundary", "note": "For Ag as an interstitial, or on a site beside an interstitial Cu atom, at the boundary: the host can rebuild around it into a structure that is 0.19 eV lower in r²SCAN, at the relaxations' settings. That was set aside, so its forms here are only metastable, and a route through rebuilt ones might have a lower top.", "r²SCAN": -0.5, "PBEsol": -0.48, "RPBE": -0.41}, {"member": "Σ9 (111)/(-1-15)[1-10] asymmetric tilt boundary", "note": "For Ag in place of Cu, with one Cu vacancy, at the boundary: the host can rebuild around it into a structure that is 0.97 eV lower in r²SCAN, at the relaxations' settings. That was set aside, so its forms here are only metastable, and a route through rebuilt ones might have a lower top. ", "r²SCAN": -0.44, "PBEsol": -0.43, "RPBE": -0.37}, {"member": "Σ27 (115)[1-10] symmetric tilt boundary", "note": "For Ag as an interstitial, or on a site beside an interstitial Cu atom, at the boundary: in this narrow cell it can travel through its periodic image, by a closed row of displaced atoms or by leaving a part of itself behind, which is no lone defect's route. Such forms, and the hops whose proposed paths do so, were set aside. ", "r²SCAN": -0.49, "PBEsol": -0.47, "RPBE": -0.4}, {"member": "Σ11 (332)[1-10] symmetric tilt boundary", "r²SCAN": -0.47, "PBEsol": -0.45, "RPBE": -0.39}, {"member": "Σ5 (001) twist boundary", "note": "For Ag in place of Cu, with one Cu vacancy, at the boundary: at its highest point along [310] the two sides have sheared by 0.4 Å, which one defect couldn't do to a wide boundary, so that barrier may depend on the cell's width.", "r²SCAN": -0.52, "PBEsol": -0.51, "RPBE": -0.44}, {"member": "Σ13 (320)[001] symmetric tilt boundary", "note": "For Ag as an interstitial, or on a site beside an interstitial Cu atom, at the boundary: in this narrow cell it can travel through its periodic image, by a closed row of displaced atoms or by leaving a part of itself behind, which is no lone defect's route. Such forms, and the hops whose proposed paths do so, were set aside. ", "r²SCAN": -0.68, "PBEsol": -0.65, "RPBE": -0.56}, {"member": "Σ9 (221)[1-10] symmetric tilt boundary", "note": "For Ag in place of Cu, with one Cu vacancy, at the boundary: its highest hop along [1-10] moves 4 atoms at once, by 7.0 Å in all, in a cell only 9.1 Å wide, so its barrier may depend on that width.", "r²SCAN": -0.24, "PBEsol": -0.22, "RPBE": -0.19}, {"member": "Σ19 (331)[1-10] symmetric tilt boundary", "r²SCAN": -0.34, "PBEsol": -0.32, "RPBE": -0.27}, {"member": "Σ13 (431)[-111] symmetric tilt boundary", "r²SCAN": -0.64, "PBEsol": -0.61, "RPBE": -0.53}, {"member": "Σ13 (510)[001] symmetric tilt boundary", "note": "For Ag as an interstitial, or on a site beside an interstitial Cu atom, at the boundary: its highest hop along [001] moves 4 atoms at once, by 8.5 Å in all, in a cell only 9.1 Å wide, so its barrier may depend on that width.", "r²SCAN": -0.89, "PBEsol": -0.86, "RPBE": -0.75}, {"member": "Σ7 (321)[-111] symmetric tilt boundary", "r²SCAN": -0.56, "PBEsol": -0.54, "RPBE": -0.47}, {"member": "Σ5 (310)[001] symmetric tilt boundary", "note": "For Ag as an interstitial, or on a site beside an interstitial Cu atom, at the boundary: its highest hop along [001] moves 3 atoms at once, by 7.5 Å in all, in a cell only 9.1 Å wide, so its barrier may depend on that width.", "r²SCAN": -0.79, "PBEsol": -0.77, "RPBE": -0.66}, {"member": "Σ17 (410)[001] symmetric tilt boundary", "note": "For Ag as an interstitial, or on a site beside an interstitial Cu atom, at the boundary: its highest hop along [001] moves 4 atoms at once, by 8.5 Å in all, in a cell only 9.1 Å wide, so its barrier may depend on that width.", "r²SCAN": -0.87, "PBEsol": -0.84, "RPBE": -0.73}, {"member": "Σ5 (210)[001] symmetric tilt boundary", "r²SCAN": -0.59, "PBEsol": -0.56, "RPBE": -0.49}], "agreement": {"margin": 0.05, "all methods": {"on_each_member's_sign": {"agree": 17, "disagree": 0, "too_close_to_tell": 1}, "on_each_pair's_order": {"agree": 133, "disagree": 0, "too_close_to_tell": 20}}, "PBEsol against r²SCAN": {"on_each_member's_sign": {"agree": 17, "disagree": 0, "too_close_to_tell": 1}, "on_each_pair's_order": {"agree": 135, "disagree": 0, "too_close_to_tell": 18}, "mean_difference": 0.0206, "mean_absolute_difference_as_percent_of_the_mean_size": 4.2, "mean_absolute_difference_in_changes_between_members_as_percent_of_their_mean_size": 3.4}, "RPBE against r²SCAN": {"on_each_member's_sign": {"agree": 17, "disagree": 0, "too_close_to_tell": 1}, "on_each_pair's_order": {"agree": 133, "disagree": 0, "too_close_to_tell": 20}, "mean_difference": 0.0828, "mean_absolute_difference_as_percent_of_the_mean_size": 17.1, "mean_absolute_difference_in_changes_between_members_as_percent_of_their_mean_size": 15.5}}}, {"quantity": "activation energy in the easiest direction less the perfect crystal's, in eV", "methods_and_checks": ["r²SCAN forms and saddles in the DFT code, from a learned potential's search, with the other methods as single points on those structures, scaled to their own lattices. They're at 0 K, with one defect in a small periodic cell. Each activation energy counts from the lowest state in its own cell, so a boundary that binds the mover can have a higher one than the crystal and still carry more. H, B, C, N and O were made to travel only as interstitials. This sort missed its lab check, of activation energies in metals. Differences between guests in one metal were off by 0.41 eV, or 148% of their measured size. Differences between metals' self-diffusion were off by 0.50 eV, or 54% of their measured size. Most guests' measurements are of the triple product, which includes segregation, and were compared with the route's top over the guest in the perfect crystal. The median of three of our higher-energy boundaries stood for a polycrystal. Each was taken in its easiest direction, though a real polycrystal needs the harder ones too."], "members": [{"member": "Σ3 (111)[1-10] symmetric tilt boundary", "r²SCAN": -0.02, "PBEsol": -0.02, "RPBE": -0.03}, {"member": "Σ11 (113)[1-10] symmetric tilt boundary", "r²SCAN": -0.45, "PBEsol": -0.48, "RPBE": -0.42}, {"member": "Σ7 (111) twist boundary", "note": "For Ag in place of Cu, with one Cu vacancy, at the boundary: at its highest point in either direction the two sides have sheared by 0.5 Å, which one defect couldn't do to a wide boundary, so that barrier may depend on the cell's width.", "r²SCAN": -0.28, "PBEsol": -0.33, "RPBE": -0.27}, {"member": "Σ3 (112)[1-10] symmetric tilt boundary", "r²SCAN": -0.55, "PBEsol": -0.5, "RPBE": -0.49}, {"member": "Σ9 (114)[1-10] symmetric tilt boundary", "note": "For Ag as an interstitial, or on a site beside an interstitial Cu atom, at the boundary: the host can rebuild around it into a structure that is 0.19 eV lower in r²SCAN, at the relaxations' settings. That was set aside, so its forms here are only metastable, and a route through rebuilt ones might have a lower top.", "r²SCAN": -0.28, "PBEsol": -0.24, "RPBE": -0.25}, {"member": "Σ9 (111)/(-1-15)[1-10] asymmetric tilt boundary", "note": "For Ag in place of Cu, with one Cu vacancy, at the boundary: the host can rebuild around it into a structure that is 0.97 eV lower in r²SCAN, at the relaxations' settings. That was set aside, so its forms here are only metastable, and a route through rebuilt ones might have a lower top. ", "r²SCAN": -0.47, "PBEsol": -0.42, "RPBE": -0.41}, {"member": "Σ27 (115)[1-10] symmetric tilt boundary", "note": "For Ag as an interstitial, or on a site beside an interstitial Cu atom, at the boundary: in this narrow cell it can travel through its periodic image, by a closed row of displaced atoms or by leaving a part of itself behind, which is no lone defect's route. Such forms, and the hops whose proposed paths do so, were set aside. ", "r²SCAN": -0.29, "PBEsol": -0.25, "RPBE": -0.26}, {"member": "Σ11 (332)[1-10] symmetric tilt boundary", "r²SCAN": -0.61, "PBEsol": -0.65, "RPBE": -0.54}, {"member": "Σ5 (001) twist boundary", "note": "For Ag in place of Cu, with one Cu vacancy, at the boundary: at its highest point along [310] the two sides have sheared by 0.4 Å, which one defect couldn't do to a wide boundary, so that barrier may depend on the cell's width.", "r²SCAN": -0.86, "PBEsol": -0.91, "RPBE": -0.76}, {"member": "Σ13 (320)[001] symmetric tilt boundary", "note": "For Ag as an interstitial, or on a site beside an interstitial Cu atom, at the boundary: in this narrow cell it can travel through its periodic image, by a closed row of displaced atoms or by leaving a part of itself behind, which is no lone defect's route. Such forms, and the hops whose proposed paths do so, were set aside. ", "r²SCAN": -0.46, "PBEsol": -0.56, "RPBE": -0.43}, {"member": "Σ9 (221)[1-10] symmetric tilt boundary", "note": "For Ag in place of Cu, with one Cu vacancy, at the boundary: its highest hop along [1-10] moves 4 atoms at once, by 7.0 Å in all, in a cell only 9.1 Å wide, so its barrier may depend on that width.", "r²SCAN": -0.98, "PBEsol": -1.02, "RPBE": -0.87}, {"member": "Σ19 (331)[1-10] symmetric tilt boundary", "r²SCAN": -0.74, "PBEsol": -0.75, "RPBE": -0.67}, {"member": "Σ13 (431)[-111] symmetric tilt boundary", "r²SCAN": -0.27, "PBEsol": -0.25, "RPBE": -0.25}, {"member": "Σ13 (510)[001] symmetric tilt boundary", "note": "For Ag as an interstitial, or on a site beside an interstitial Cu atom, at the boundary: its highest hop along [001] moves 4 atoms at once, by 8.5 Å in all, in a cell only 9.1 Å wide, so its barrier may depend on that width.", "r²SCAN": -0.52, "PBEsol": -0.56, "RPBE": -0.43}, {"member": "Σ7 (321)[-111] symmetric tilt boundary", "r²SCAN": -0.49, "PBEsol": -0.55, "RPBE": -0.44}, {"member": "Σ5 (310)[001] symmetric tilt boundary", "note": "For Ag as an interstitial, or on a site beside an interstitial Cu atom, at the boundary: its highest hop along [001] moves 3 atoms at once, by 7.5 Å in all, in a cell only 9.1 Å wide, so its barrier may depend on that width.", "r²SCAN": -0.24, "PBEsol": -0.37, "RPBE": -0.22}, {"member": "Σ17 (410)[001] symmetric tilt boundary", "note": "For Ag as an interstitial, or on a site beside an interstitial Cu atom, at the boundary: its highest hop along [001] moves 4 atoms at once, by 8.5 Å in all, in a cell only 9.1 Å wide, so its barrier may depend on that width.", "r²SCAN": -0.41, "PBEsol": -0.47, "RPBE": -0.34}, {"member": "Σ5 (210)[001] symmetric tilt boundary", "r²SCAN": -0.58, "PBEsol": -0.66, "RPBE": -0.54}], "agreement": {"margin": 0.05, "all methods": {"on_each_member's_sign": {"agree": 17, "disagree": 0, "too_close_to_tell": 1}, "on_each_pair's_order": {"agree": 121, "disagree": 2, "too_close_to_tell": 30}}, "PBEsol against r²SCAN": {"on_each_member's_sign": {"agree": 17, "disagree": 0, "too_close_to_tell": 1}, "on_each_pair's_order": {"agree": 123, "disagree": 1, "too_close_to_tell": 29}, "mean_difference": -0.0272, "mean_absolute_difference_as_percent_of_the_mean_size": 10.5, "mean_absolute_difference_in_changes_between_members_as_percent_of_their_mean_size": 22.9}, "RPBE against r²SCAN": {"on_each_member's_sign": {"agree": 17, "disagree": 0, "too_close_to_tell": 1}, "on_each_pair's_order": {"agree": 126, "disagree": 0, "too_close_to_tell": 27}, "mean_difference": 0.0489, "mean_absolute_difference_as_percent_of_the_mean_size": 10.6, "mean_absolute_difference_in_changes_between_members_as_percent_of_their_mean_size": 14.2}}}, {"quantity": "activation energy of that mover's dilute flux in the easiest direction less the perfect crystal's, in eV (with the segregation energy counted)", "methods_and_checks": ["r²SCAN forms and saddles in the DFT code, from a learned potential's search, with the other methods as single points on those structures, scaled to their own lattices. They're at 0 K, with one defect in a small periodic cell. Each activation energy counts from the lowest state in its own cell, so a boundary that binds the mover can have a higher one than the crystal and still carry more. H, B, C, N and O were made to travel only as interstitials. This sort missed its lab check, of activation energies in metals. Differences between guests in one metal were off by 0.41 eV, or 148% of their measured size. Differences between metals' self-diffusion were off by 0.50 eV, or 54% of their measured size. Most guests' measurements are of the triple product, which includes segregation, and were compared with the route's top over the guest in the perfect crystal. The median of three of our higher-energy boundaries stood for a polycrystal. Each was taken in its easiest direction, though a real polycrystal needs the harder ones too."], "members": [{"member": "Σ3 (111)[1-10] symmetric tilt boundary", "r²SCAN": -0.02, "PBEsol": -0.02, "RPBE": -0.03}, {"member": "Σ11 (113)[1-10] symmetric tilt boundary", "r²SCAN": -0.7, "PBEsol": -0.73, "RPBE": -0.62}, {"member": "Σ7 (111) twist boundary", "note": "For Ag in place of Cu, with one Cu vacancy, at the boundary: at its highest point in either direction the two sides have sheared by 0.5 Å, which one defect couldn't do to a wide boundary, so that barrier may depend on the cell's width.", "r²SCAN": -0.46, "PBEsol": -0.49, "RPBE": -0.41}, {"member": "Σ3 (112)[1-10] symmetric tilt boundary", "r²SCAN": -0.82, "PBEsol": -0.74, "RPBE": -0.71}, {"member": "Σ9 (114)[1-10] symmetric tilt boundary", "note": "For Ag as an interstitial, or on a site beside an interstitial Cu atom, at the boundary: the host can rebuild around it into a structure that is 0.19 eV lower in r²SCAN, at the relaxations' settings. That was set aside, so its forms here are only metastable, and a route through rebuilt ones might have a lower top.", "r²SCAN": -0.77, "PBEsol": -0.72, "RPBE": -0.66}, {"member": "Σ9 (111)/(-1-15)[1-10] asymmetric tilt boundary", "note": "For Ag in place of Cu, with one Cu vacancy, at the boundary: the host can rebuild around it into a structure that is 0.97 eV lower in r²SCAN, at the relaxations' settings. That was set aside, so its forms here are only metastable, and a route through rebuilt ones might have a lower top. ", "r²SCAN": -0.91, "PBEsol": -0.85, "RPBE": -0.78}, {"member": "Σ27 (115)[1-10] symmetric tilt boundary", "note": "For Ag as an interstitial, or on a site beside an interstitial Cu atom, at the boundary: in this narrow cell it can travel through its periodic image, by a closed row of displaced atoms or by leaving a part of itself behind, which is no lone defect's route. Such forms, and the hops whose proposed paths do so, were set aside. ", "r²SCAN": -0.78, "PBEsol": -0.72, "RPBE": -0.66}, {"member": "Σ11 (332)[1-10] symmetric tilt boundary", "r²SCAN": -1.07, "PBEsol": -1.1, "RPBE": -0.93}, {"member": "Σ5 (001) twist boundary", "note": "For Ag in place of Cu, with one Cu vacancy, at the boundary: at its highest point along [310] the two sides have sheared by 0.4 Å, which one defect couldn't do to a wide boundary, so that barrier may depend on the cell's width.", "r²SCAN": -1.38, "PBEsol": -1.42, "RPBE": -1.2}, {"member": "Σ13 (320)[001] symmetric tilt boundary", "note": "For Ag as an interstitial, or on a site beside an interstitial Cu atom, at the boundary: in this narrow cell it can travel through its periodic image, by a closed row of displaced atoms or by leaving a part of itself behind, which is no lone defect's route. Such forms, and the hops whose proposed paths do so, were set aside. ", "r²SCAN": -1.13, "PBEsol": -1.2, "RPBE": -0.99}, {"member": "Σ9 (221)[1-10] symmetric tilt boundary", "note": "For Ag in place of Cu, with one Cu vacancy, at the boundary: its highest hop along [1-10] moves 4 atoms at once, by 7.0 Å in all, in a cell only 9.1 Å wide, so its barrier may depend on that width.", "r²SCAN": -1.22, "PBEsol": -1.25, "RPBE": -1.06}, {"member": "Σ19 (331)[1-10] symmetric tilt boundary", "r²SCAN": -1.08, "PBEsol": -1.07, "RPBE": -0.94}, {"member": "Σ13 (431)[-111] symmetric tilt boundary", "r²SCAN": -0.91, "PBEsol": -0.86, "RPBE": -0.78}, {"member": "Σ13 (510)[001] symmetric tilt boundary", "note": "For Ag as an interstitial, or on a site beside an interstitial Cu atom, at the boundary: its highest hop along [001] moves 4 atoms at once, by 8.5 Å in all, in a cell only 9.1 Å wide, so its barrier may depend on that width.", "r²SCAN": -1.41, "PBEsol": -1.42, "RPBE": -1.18}, {"member": "Σ7 (321)[-111] symmetric tilt boundary", "r²SCAN": -1.05, "PBEsol": -1.09, "RPBE": -0.91}, {"member": "Σ5 (310)[001] symmetric tilt boundary", "note": "For Ag as an interstitial, or on a site beside an interstitial Cu atom, at the boundary: its highest hop along [001] moves 3 atoms at once, by 7.5 Å in all, in a cell only 9.1 Å wide, so its barrier may depend on that width.", "r²SCAN": -1.03, "PBEsol": -1.13, "RPBE": -0.88}, {"member": "Σ17 (410)[001] symmetric tilt boundary", "note": "For Ag as an interstitial, or on a site beside an interstitial Cu atom, at the boundary: its highest hop along [001] moves 4 atoms at once, by 8.5 Å in all, in a cell only 9.1 Å wide, so its barrier may depend on that width.", "r²SCAN": -1.28, "PBEsol": -1.31, "RPBE": -1.07}, {"member": "Σ5 (210)[001] symmetric tilt boundary", "r²SCAN": -1.17, "PBEsol": -1.22, "RPBE": -1.03}], "agreement": {"margin": 0.05, "all methods": {"on_each_member's_sign": {"agree": 17, "disagree": 0, "too_close_to_tell": 1}, "on_each_pair's_order": {"agree": 133, "disagree": 1, "too_close_to_tell": 19}}, "PBEsol against r²SCAN": {"on_each_member's_sign": {"agree": 17, "disagree": 0, "too_close_to_tell": 1}, "on_each_pair's_order": {"agree": 135, "disagree": 0, "too_close_to_tell": 18}, "mean_difference": -0.00833, "mean_absolute_difference_as_percent_of_the_mean_size": 4.5, "mean_absolute_difference_in_changes_between_members_as_percent_of_their_mean_size": 15.3}, "RPBE against r²SCAN": {"on_each_member's_sign": {"agree": 17, "disagree": 0, "too_close_to_tell": 1}, "on_each_pair's_order": {"agree": 135, "disagree": 0, "too_close_to_tell": 18}, "mean_difference": 0.131, "mean_absolute_difference_as_percent_of_the_mean_size": 13.8, "mean_absolute_difference_in_changes_between_members_as_percent_of_their_mean_size": 15.6}}}]}